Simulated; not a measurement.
{"formula": "ZnSbF7", "space_group": "Imma", "property": "dielectric response", "method": {"name": "r²SCAN perturbation theory, at 0 K", "program": "dft", "known_error": "In our tests against measurements, in r²SCAN, electronic permittivities of main-group and closed-shell compounds were typically 4% too high (65 crystals), and static ones under 20 were 4% off (85, mostly measured at room temperature)."}, "notes": ["The indices and the reflectance, at normal incidence, hold well below the gap and above the vibrations, and the polarisability is by Clausius and Mossotti's relation. A single permittivity is a mean over directions, and the single index and the reflectance follow from the mean electronic permittivity. The principal indices are listed lowest first, and the birefringence is their spread.", "Tensors have x along a and y in the plane of a and b, and a Born tensor is that of the atom at its site's listed position, with a row for each direction of the field. An element's sites are numbered in the structure's order.", "The listed frequencies are harmonic, at Γ and transverse, with each degenerate set given once. Stability away from Γ wasn't calculated.", "The values leave out spin–orbit coupling.", "The remaining notes are on the crystal's structure and ground state.", "The gap of a halide in r²SCAN is typically 25 to 35% too narrow, by our tests."], "values": {"static_permittivity": 5.18, "electronic_permittivity": 1.98, "ionic_permittivity": 3.2, "refractive_index": 1.41, "principal_refractive_indices": [1.389, 1.414, 1.417], "birefringence": 0.028, "reflectance_below_the_gap": 0.029, "electronic_polarisability_Å3_per_formula_unit": 8.34, "static_permittivity_tensor": [[4.31, 0, 0], [0, 7.25, 0], [0, 0, 3.99]], "electronic_permittivity_tensor": [[2.0, 0, 0], [0, 2.01, 0], [0, 0, 1.93]], "born_charges_e": [{"site": "Zn", "mean": 2.3, "tensor": [[2.47, 0, 0.33], [0, 2.46, 0], [0.21, 0, 1.97]]}, {"site": "Sb", "mean": 3.98, "tensor": [[4.01, 0, 0], [0, 4.25, 0.37], [0, 0.68, 3.7]]}, {"site": "F1", "mean": -1.0, "tensor": [[-1.58, 0, 0], [0, -0.75, 0], [0, 0, -0.66]]}, {"site": "F2", "mean": -0.74, "tensor": [[-0.62, 0, 0], [0, -0.62, 0.03], [0, 0.03, -0.98]]}, {"site": "F3", "mean": -0.95, "tensor": [[-0.92, -0.41, -0.19], [-0.41, -1.18, -0.35], [-0.2, -0.38, -0.76]]}], "infrared_active_frequencies_cm-1": [49, 54, 86, 121, 126, 134, 149, 154, 167, 203, 203, 206, 275, 286, 292, 305, 306, 379, 586, 596, 602, 605, 704, 710], "permittivity_that_each_adds": [0.09, 0.02, 0.01, 0.42, 0.08, 1.34, 0.0, 0.32, 0.02, 0.12, 0.02, 0.16, 0.03, 0.01, 0.17, 0.0, 0.05, 0.01, 0.16, 0.12, 0.02, 0.0, 0.04, 0.0], "other_optical_frequencies_cm-1": [51, 54, 69, 86, 93, 117, 135, 140, 148, 152, 213, 223, 246, 270, 271, 287, 298, 316, 322, 461, 515, 567, 584, 594, 612, 646, 648], "highest_polar_longitudinal_frequency_cm-1": 730}, "structure": {"cell": {"a": 7.205, "b": 11.251, "c": 7.011}, "sites": [["Zn", "4c", 0.25, 0.25, 0.25], ["Sb", "4a", 0, 0, 0], ["F", "4e", 0, 0.25, 0.3286], ["F", "8h", 0, 0.0364, 0.7412], ["F", "16j", 0.1875, 0.118, 0.0432]], "relaxed_in": "r²SCAN", "starting_structure": "a guess, made by putting other elements into another crystal's structure, and relaxing or resizing it with learned potentials"}, "ground_state": {"method": "r²SCAN", "program": "dft", "energy_above_hull_meV_per_atom": 3, "magnetic_order": "none"}, "notes_on_the_results": {"notes": ["Of the 3.20 that the ions add to the mean permittivity, 1.34 comes from the vibration at 134 cm⁻¹ (kinetic energy 63% F and 36% Zn), 0.42 from that at 121 cm⁻¹ (71% Zn and 26% F) and 0.32 from that at 154 cm⁻¹ (54% Zn and 44% F). The polar vibrations' mean frequency, weighted by what each adds and taken over inverse squares, is 148 cm⁻¹. That leaves out those under 54 cm⁻¹, which together add only 0.09.", "The lowest optical vibration's kinetic energy is 47% Sb, 42% F and 11% Zn, and the highest one's 77% F and 23% Sb.", "The structure's symmetry forbids piezoelectricity."]}, "run_times": {"this_property": ["r²SCAN DFPT Γ-point phonons, permittivity and Born charges with their ground state (18 atoms, 32 k-points, further k-points of its own for the field's response): 35 s on 16 vCPUs (AMD EPYC)."]}}